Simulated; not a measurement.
{"series": "Adsorption of the hydrides of group 15 on fluorinated wurtzite ZnO(10-10), with 11.9 F per nm²", "what_changes": "the element", "about": "These values are gathered from the members' own records, and the series may have further members that aren't given here. A pair of members is compared in the methods that have both. The methods disagree on it if two put it in opposite orders, each by more than any stated margin, and it's otherwise too close to tell if one is within that margin. Signs are counted likewise. A percentage is null where the mean size is within the margin. Agreement between methods doesn't show that they're right.", "quantities": [{"quantity": "adsorption energy, in eV", "methods_and_checks": ["Plane-wave PAW DFT, with one adsorbate in a periodic slab's cell. A learned potential proposed the poses, r²SCAN+rVV10 relaxed the best, and the other functionals took its lowest structure, which they relaxed again on metals and left as it was elsewhere, so another form may be lower in them. Each value is for the lowest structure found in which the adsorbate stays whole, counted from the clean slab and the free adsorbate, and is negative for binding. A member that reacted in every start, or in effect in its lowest structure, is missing. Reactions weren't searched for and no barrier was calculated, so a member with no remark on a lower product may be only metastable too. Members can also differ in their cell, as each one's coverage shows, and unlike surfaces in their slab's thickness and in how fully they're ended."], "members": [{"member": "NH3", "note": "0.7 per nm²; N bonded to the surface's Zn at 2.01 Å, hydrogen-bonded, with 1 Zn–O bond of the slab opened; counted from a metastable form of the clean slab; its class is unchecked against measurements", "r²SCAN+rVV10": -1.34, "rev-vdW-DF2": -1.3, "RPBE-D3": -1.29, "HSE06-D3": -1.3, "ωB97M-V": -1.34}, {"member": "PH3", "note": "0.7 per nm²; P bonded to the surface's Zn at 2.35 Å, with 1 Zn–O bond of the slab opened; counted from a metastable form of the clean slab; its class is unchecked against measurements", "r²SCAN+rVV10": -0.83, "rev-vdW-DF2": -0.79, "RPBE-D3": -0.74, "HSE06-D3": -0.81, "ωB97M-V": -0.77}, {"member": "AsH3", "note": "0.7 per nm²; As bonded to the surface's Zn at 2.45 Å, with 1 Zn–O bond of the slab opened; counted from a metastable form of the clean slab; its class is unchecked against measurements", "r²SCAN+rVV10": -0.63, "rev-vdW-DF2": -0.58, "RPBE-D3": -0.56, "HSE06-D3": -0.68, "ωB97M-V": -0.63}], "agreement": {"margin": 0.05, "all methods": {"on_each_member's_sign": {"agree": 3, "disagree": 0}, "on_each_pair's_order": {"agree": 3, "disagree": 0}}, "rev-vdW-DF2 against r²SCAN+rVV10": {"on_each_member's_sign": {"agree": 3, "disagree": 0}, "on_each_pair's_order": {"agree": 3, "disagree": 0}, "mean_difference": 0.0433, "mean_absolute_difference_as_percent_of_the_mean_size": 4.6, "mean_absolute_difference_in_changes_between_members_as_percent_of_their_mean_size": 1.4}, "RPBE-D3 against r²SCAN+rVV10": {"on_each_member's_sign": {"agree": 3, "disagree": 0}, "on_each_pair's_order": {"agree": 3, "disagree": 0}, "mean_difference": 0.07, "mean_absolute_difference_as_percent_of_the_mean_size": 7.5, "mean_absolute_difference_in_changes_between_members_as_percent_of_their_mean_size": 5.6}, "HSE06-D3 against r²SCAN+rVV10": {"on_each_member's_sign": {"agree": 3, "disagree": 0}, "on_each_pair's_order": {"agree": 3, "disagree": 0}, "mean_difference": 0.00333, "mean_absolute_difference_as_percent_of_the_mean_size": 3.9, "mean_absolute_difference_in_changes_between_members_as_percent_of_their_mean_size": 12.7}, "ωB97M-V against r²SCAN+rVV10": {"on_each_member's_sign": {"agree": 3, "disagree": 0}, "on_each_pair's_order": {"agree": 3, "disagree": 0}, "mean_difference": 0.02, "mean_absolute_difference_as_percent_of_the_mean_size": 2.1, "mean_absolute_difference_in_changes_between_members_as_percent_of_their_mean_size": 8.5}}}]}